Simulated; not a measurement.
{"material": "F-43m ZnS(100) on Fm-3m LaN(100)", "family": "junctions of semiconductors and insulators", "design": {"substrate": "LaN", "film": "ZnS", "fit": 1}, "method": "One abrupt interface between two stoichiometric slabs in vacuum, at 0 K, with the film strained to the substrate. Indices are on the axes of each space group's standard setting. Each crystal was relaxed beforehand in r²SCAN+rVV10 in VASP. The learned potential PET-MAD ranked its faces and endings, and with D3 chose the arrangement, and but for magnetic metals and some other magnets set the film's thinning and inner displacements and each slab's far face, which DFT holds as they are. r²SCAN+rVV10 in our DFT code (PAW, 480 eV, dipole correction) relaxed up to 6 Å on each side of the interface, and the same atoms of each slab alone, for up to three pairs of endings. The values are those of the pair with the highest work of separation less the cost of its two cuts, which is the potential's less what the bare slabs gain in DFT. Band edges are those of the unstrained bulk crystals in HSE06, plus any spin–orbit shift from r²SCAN in VASP, lined up by the atoms' potentials in each slab's middle, and followed to the interface along any field there.", "check_against_measurements": {"summary": "The valence offsets were compared with published measurements on 103 pairs, whatever face was measured, and the conduction offsets on 40, many of them derived from measured gaps. They were 0.91 and 0.93 eV off (root mean square). Half of the valence offsets were within 0.38 eV, but 19 missed by over 1 eV, and the worst by 3.9 eV. Sorted afterwards, those with a face that is said to be made neutral by a partly filled plane, or with a warning of a field, did no better than predicting no change, and those with a gap of over 6 eV were about 1.2 eV off. The work and the dipole are unchecked. About a fifth of the library was added after this comparison: most of its magnets, ordered alloys and semimetals, every crystal of over 24 atoms, and those with Pr, Nd or a noble gas.", "properties": {"valence offset": {"bar": "missed, with a mean error in a change of 0.92 eV, against a bar of 0.35 and 1.76 for predicting no change", "least_change_taken_as_resolved": "0.95 eV"}, "conduction offset": {"bar": "missed, with a mean error in a change of 0.70 eV, against a bar of 0.35 and 1.42 for predicting no change", "least_change_taken_as_resolved": "0.95 eV"}}}, "known_limit": "Our DFT code often warns that a k-mesh, which is shifted off Γ, lacks the crystal's symmetry. For 107 bulk crystals with that warning, the HSE06 gaps were within 0.1 eV of VASP's. Its effect on the slabs is untested.", "warnings": ["ZnS's bare levels, and so the dipole, are those of its partly filled plane, and may be far from a real surface's.", "Nothing tests whether the two crystals would react, or whether this interface could be grown. Other faces, endings or oxygen contents can give very different values."], "substrate": {"formula": "LaN", "space_group": "Fm-3m", "lattice_lengths_A": [5.29, 5.29, 5.29], "face": "(100)", "cells_in_the_ending": 1, "outer_planes_before_relaxing": "LaN, LaN at 2.6 Å", "hse06_gap_eV": 0.64, "r2scan_rvv10_gap_without_spin_orbit_coupling_eV": 0.13, "spin_orbit_coupling_included": true, "bare_ionisation_energy_eV": 3.46, "bare_electron_affinity_eV": 2.82}, "film": {"formula": "ZnS", "space_group": "F-43m", "lattice_lengths_A": [5.37, 5.37, 5.37], "face": "(100)", "cells_in_the_ending": 2, "outer_planes_before_relaxing": "Zn, S₂ at 1.3 Å, Zn₂ at 2.7 Å", "note": "The lattice lengths are the unstrained crystal's, and the bare levels the strained film's.", "hse06_gap_eV": 3.4, "r2scan_rvv10_gap_without_spin_orbit_coupling_eV": 2.7, "spin_orbit_coupling_included": true, "bare_ionisation_energy_eV": 6.26, "bare_electron_affinity_eV": 2.86}, "fit": "2 cells of ZnS(100) on 2 of LaN(100), with [001] along [001], in 28.0 Å² and 64 atoms; the film is strained by −1.5% and −1.5% in the plane and +1.9% along its normal", "values": {"valence_offset_eV": -0.89, "conduction_offset_eV": 1.87, "work_of_separation_J_per_m2": 1.48, "shortest_distance_across_A": 1.96, "interface_dipole_eV": 1.91, "alignment": "straddling (type I), with the lower conduction edge in LaN and the higher valence edge in LaN"}, "standard_errors": {}, "definitions": {"valence_offset_eV": "The film's valence edge less the substrate's.", "conduction_offset_eV": "The film's conduction edge less the substrate's.", "work_of_separation_J_per_m2": "The energy to part the interface into two relaxed slabs, with the film still strained.", "shortest_distance_across_A": "The shortest distance between an atom of the substrate and one of the film.", "interface_dipole_eV": "How far joining raises the film's levels against the substrate's, from where a common vacuum level puts them."}, "search": ["the learned potential PET-MAD, with D3's dispersion, relaxed 32 placings of 2 pairs of endings, and has a work of separation of 1.58 J/m² for this one", "LaN ends, before relaxing and in one cell of its face, in LaN, LaN at 2.6 Å", "ZnS(100) is made neutral by a partly filled outer plane, and ends, before relaxing and in 2 cells of its face, in Zn, S₂ at 1.3 Å, Zn₂ at 2.7 Å"], "other_endings": ["in the same DFT with ZnS ending in S, Zn₂ at 1.3 Å, S₂ at 2.7 Å, which ranks 1.24 J/m² behind: valence offset −2.71 eV, conduction offset +0.06 eV, dipole +1.93 eV and work of separation 0.52 J/m² (its joined cell's furthest atom, of N, moved 0.31 Å; less sure, for a field in a slab and charge in r²SCAN's own bands)"], "bonding": "shortest distance across 1.96 Å (Zn–N, the film's atom first); contacts within 1.17 times their covalent radii and 0.7 Å of both atoms' shortest: Zn–N 3.6 per nm² at 1.96 Å, S–La 14.3 per nm² at 3.21–3.53 Å", "structure": {"cell_A": [[3.741, 3.741, 0.0], [-3.741, 3.741, 0.0], [0.0, 0.0, 53.76]], "symbols": "La N La N La N La N La N La N La N La N La N La N La N La N La N La N La N La N La N La N Zn S S Zn Zn S S Zn Zn S S Zn Zn S S Zn Zn S S Zn Zn S S Zn Zn S S Zn", "substrate_atoms": 36, "positions_from_the_learned_potential_A": [[0.0, 0.0, 6.71], [-1.88, 5.6, 6.8], [-1.87, 5.61, 9.24], [3.74, 3.74, 9.16], [-3.74, 3.74, 11.83], [-1.87, 5.61, 11.83], [1.87, 1.87, 14.48], [0.0, 0.0, 14.48], [0.0, 0.0, 17.12], [1.87, 1.87, 17.12], [-1.87, 5.61, 19.77], [-3.74, 3.74, 19.77], [0.0, 0.0, 22.41], [-1.87, 5.61, 22.41], [1.87, 1.89, 24.99], [3.71, 3.75, 25.04], [0.04, 0.07, 27.58], [-1.87, 5.3, 27.33], [0.0, 3.74, 6.71], [1.86, 5.6, 6.8], [-1.87, 1.87, 9.24], [-0.0, 3.74, 9.16], [0.0, 3.74, 11.83], [1.87, 5.61, 11.83], [-1.87, 1.87, 14.48], [0.0, 3.74, 14.48], [0.0, 3.74, 17.12], [-1.87, 1.87, 17.12], [-1.87, 1.87, 19.77], [0.0, 3.74, 19.77], [0.0, 3.74, 22.41], [-1.87, 1.87, 22.41], [-1.87, 1.88, 25.0], [0.03, 3.74, 25.04], [-0.03, 3.81, 27.58], [1.87, 5.54, 27.53], [0.0, 4.11, 47.05], [0.0, 6.21, 46.84], [0.0, 2.0, 46.83], [1.87, 2.23, 45.42], [-1.87, 2.23, 45.42], [1.86, 4.1, 44.05], [-1.85, 4.1, 44.05], [0.0, 4.1, 42.66], [0.0, 0.36, 42.68], [0.0, 5.97, 41.32], [0.0, 2.23, 41.32], [1.87, 2.23, 39.95], [-1.87, 2.23, 39.95], [1.87, 4.1, 38.58], [-1.87, 4.1, 38.58], [0.0, 4.1, 37.21], [0.0, 0.36, 37.21], [0.0, 5.97, 35.84], [0.0, 2.23, 35.84], [1.87, 2.24, 34.48], [-1.87, 2.22, 34.49], [1.87, 4.11, 33.1], [-1.87, 4.09, 33.13], [-0.02, 4.09, 31.75], [0.03, 0.35, 31.75], [-0.16, 5.97, 30.36], [0.15, 2.23, 30.36], [-1.87, 2.0, 29.47]], "relaxed_positions_A": [[0.0, 0.0, 6.71], [-1.88, 5.6, 6.8], [-1.87, 5.61, 9.24], [3.74, 3.74, 9.16], [-3.74, 3.74, 11.83], [-1.87, 5.61, 11.83], [1.87, 1.87, 14.48], [0.0, 0.0, 14.48], [0.0, 0.0, 17.12], [1.87, 1.87, 17.12], [-1.87, 5.61, 19.77], [-3.74, 3.74, 19.77], [0.0, 0.0, 22.41], [-1.87, 5.61, 22.41], [1.87, 1.91, 25.05], [3.68, 3.75, 25.12], [0.03, 0.08, 27.67], [-1.87, 5.23, 27.37], [0.0, 3.74, 6.71], [1.86, 5.6, 6.8], [-1.87, 1.87, 9.24], [-0.0, 3.74, 9.16], [0.0, 3.74, 11.83], [1.87, 5.61, 11.83], [-1.87, 1.87, 14.48], [0.0, 3.74, 14.48], [0.0, 3.74, 17.12], [-1.87, 1.87, 17.12], [-1.87, 1.87, 19.77], [0.0, 3.74, 19.77], [0.0, 3.74, 22.41], [-1.87, 1.87, 22.41], [-1.87, 1.9, 25.06], [0.06, 3.75, 25.12], [-0.03, 3.82, 27.67], [1.87, 5.55, 27.6], [-0.0, 4.12, 47.15], [-0.0, 6.22, 46.93], [0.0, 2.01, 46.93], [1.87, 2.24, 45.52], [-1.87, 2.24, 45.52], [1.86, 4.11, 44.14], [-1.85, 4.11, 44.14], [0.0, 4.11, 42.76], [0.0, 0.37, 42.78], [0.0, 5.98, 41.41], [0.0, 2.24, 41.41], [1.87, 2.24, 40.04], [-1.87, 2.24, 40.04], [1.87, 4.11, 38.68], [-1.87, 4.11, 38.68], [0.0, 4.11, 37.31], [0.0, 0.37, 37.31], [0.0, 5.98, 35.94], [0.0, 2.24, 35.94], [1.87, 2.25, 34.57], [-1.87, 2.23, 34.58], [1.87, 4.12, 33.2], [-1.87, 4.1, 33.23], [-0.02, 4.1, 31.85], [0.02, 0.36, 31.85], [-0.15, 5.98, 30.46], [0.15, 2.24, 30.46], [-1.87, 1.99, 29.55]], "largest_force_eV_per_A": 0.042}, "run_times": ["structure search with the learned potential PET-MAD and D3 (64 atoms): 139 s on 16 vCPUs (AMD EPYC).", "r²SCAN+rVV10 potentials and edges of a bulk crystal in our DFT code, 2 runs (2 atoms): 3 to 4 s each on 16 vCPUs (AMD EPYC).", "HSE06 band edges of a bulk crystal in our DFT code, 2 runs (2 atoms): 4 to 9 s each on 16 vCPUs (AMD EPYC, Intel Xeon).", "r²SCAN+rVV10 relaxation of a slab in our DFT code, 5 runs (28 to 64 atoms): 20 to 534 s each on 16 vCPUs (AMD EPYC, Intel Xeon).", "r²SCAN+rVV10 single point of a slab in our DFT code, 5 runs (28 to 64 atoms): 10 to 103 s each on 16 vCPUs (AMD EPYC)."]}